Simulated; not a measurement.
{"series": "Adsorption of the chlorosilanes on β-Si₃N₄(0001) with 6.0 F and 6.0 NH per nm², beyond DFT", "what_changes": "the number of Cl", "about": "These values are gathered from the members' own records, and the series may have further members that aren't given here. A pair of members is compared in the methods that have both. The methods disagree on it if two put it in opposite orders, each by more than any stated margin, and it's otherwise too close to tell if one is within that margin. Signs are counted likewise. A percentage is null where the mean size is within the margin. Agreement between methods doesn't show that they're right.", "quantities": [{"quantity": "adsorption energy, in eV", "methods_and_checks": ["Plane-wave PAW DFT, with one adsorbate in a periodic slab's cell. A learned potential proposed the poses, r²SCAN+rVV10 relaxed the best, and the other functionals took its lowest structure, which they relaxed again on metals and left as it was elsewhere, so another form may be lower in them. Each value is for the lowest structure found in which the adsorbate stays whole, counted from the clean slab and the free adsorbate, and is negative for binding. A member that reacted in every start, or in effect in its lowest structure, is missing. Reactions weren't searched for and no barrier was calculated, so a member with no remark on a lower product may be only metastable too. Members can also differ in their cell, as each one's coverage shows, and unlike surfaces in their slab's thickness and in how fully they're ended. The methods beyond DFT are single points on r²SCAN+rVV10's structures. The RPA takes the whole slab and PBEsol's orbitals, and rSE adds renormalised single excitations. A CCSD(T)-corrected value is RPA+rSE's on the slab, or failing that r²SCAN+rVV10's, plus CCSD(T)'s difference from it on a capped cluster."], "members": [{"member": "SiH4", "note": "0.7 per nm²; no bond to the surface; in r²SCAN+rVV10 its class is unchecked against measurements; in CCSD(T) its class is unchecked against measurements", "CCSD(T)-corrected": -0.22, "RPA+rSE": -0.24, "RPA": -0.16, "r²SCAN+rVV10": -0.26, "rev-vdW-DF2": -0.23, "RPBE-D3": -0.25, "HSE06-D3": -0.31, "ωB97M-V": -0.29}, {"member": "SiCl4", "note": "0.7 per nm²; no bond to the surface; in r²SCAN+rVV10 its class is unchecked against measurements; in CCSD(T) its class is unchecked against measurements", "CCSD(T)-corrected": -0.33, "RPA+rSE": -0.35, "RPA": -0.28, "r²SCAN+rVV10": -0.39, "rev-vdW-DF2": -0.32, "RPBE-D3": -0.35, "HSE06-D3": -0.46, "ωB97M-V": -0.42}], "agreement": {"margin": 0.05, "all methods": {"on_each_member's_sign": {"agree": 2, "disagree": 0}, "on_each_pair's_order": {"agree": 1, "disagree": 0}}, "RPA+rSE against CCSD(T)-corrected": {"on_each_member's_sign": {"agree": 2, "disagree": 0}, "on_each_pair's_order": {"agree": 1, "disagree": 0}, "mean_difference": -0.02, "mean_absolute_difference_as_percent_of_the_mean_size": 7.3, "mean_absolute_difference_in_changes_between_members_as_percent_of_their_mean_size": 0.0}, "RPA against CCSD(T)-corrected": {"on_each_member's_sign": {"agree": 2, "disagree": 0}, "on_each_pair's_order": {"agree": 1, "disagree": 0}, "mean_difference": 0.055, "mean_absolute_difference_as_percent_of_the_mean_size": 20.0, "mean_absolute_difference_in_changes_between_members_as_percent_of_their_mean_size": 9.1}, "r²SCAN+rVV10 against CCSD(T)-corrected": {"on_each_member's_sign": {"agree": 2, "disagree": 0}, "on_each_pair's_order": {"agree": 1, "disagree": 0}, "mean_difference": -0.05, "mean_absolute_difference_as_percent_of_the_mean_size": 18.2, "mean_absolute_difference_in_changes_between_members_as_percent_of_their_mean_size": 18.2}, "rev-vdW-DF2 against CCSD(T)-corrected": {"on_each_member's_sign": {"agree": 2, "disagree": 0}, "on_each_pair's_order": {"agree": 1, "disagree": 0}, "mean_difference": 0.0, "mean_absolute_difference_as_percent_of_the_mean_size": 3.6, "mean_absolute_difference_in_changes_between_members_as_percent_of_their_mean_size": 18.2}, "RPBE-D3 against CCSD(T)-corrected": {"on_each_member's_sign": {"agree": 2, "disagree": 0}, "on_each_pair's_order": {"agree": 1, "disagree": 0}, "mean_difference": -0.025, "mean_absolute_difference_as_percent_of_the_mean_size": 9.1, "mean_absolute_difference_in_changes_between_members_as_percent_of_their_mean_size": 9.1}, "HSE06-D3 against CCSD(T)-corrected": {"on_each_member's_sign": {"agree": 2, "disagree": 0}, "on_each_pair's_order": {"agree": 1, "disagree": 0}, "mean_difference": -0.11, "mean_absolute_difference_as_percent_of_the_mean_size": 40.0, "mean_absolute_difference_in_changes_between_members_as_percent_of_their_mean_size": 36.4}, "ωB97M-V against CCSD(T)-corrected": {"on_each_member's_sign": {"agree": 2, "disagree": 0}, "on_each_pair's_order": {"agree": 1, "disagree": 0}, "mean_difference": -0.08, "mean_absolute_difference_as_percent_of_the_mean_size": 29.1, "mean_absolute_difference_in_changes_between_members_as_percent_of_their_mean_size": 18.2}}}]}